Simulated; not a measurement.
{"property": "local vibrational modes of a defect", "host": "monoclinic ZrO₂", "formula": "ZrO2", "defect": "C on a site of O paired with Y on a site of Zr", "symbol": "C_O–Y_Zr", "charge": "+3", "space_group_of_the_host": "P2_1/c", "series": ["Local modes of C on a site of O paired with another defect, in monoclinic ZrO₂", "Local modes of C_O–Y_Zr in monoclinic ZrO₂, by charge", "Local modes of C_O–Y_Zr(+3) across hosts"], "method": "Every value is calculated by DFT, and not measured, in the plane-wave PAW program VASP 6.6.1, and is in the meta-GGA r²SCAN unless it's under another method's name. The cell has 72 sites, on the lattice of r²SCAN in our DFT code, with one mean-value k-point, a cutoff of 500 eV and the PAW files C_GW_new, O_GW_new, Y_sv and Zr_sv_GW. Its charge has a uniform background, and its forces no correction for that. Each run began with a rough one in PBEsol, from neutral atoms, whose mismatch in charge can set off a BRMIX warning there. The form and spin that it starts from were the lowest at this charge in HSE06, in a search of many sites, shapes and spins in our DFT code, on an earlier build, in which this charge is stable for some Fermi levels. That leaves out states whose carrier spreads into the host's bands. Such a search misses a lower form in about 4% of cases. r²SCAN relaxed that start, and moved the light atom (C#1) by ±0.02 Å along three axes. The other force constants began as the perfect supercell's in r²SCAN, with guessed springs for new bonds. Those that a local mode needs were then calculated, by further moves along it, until at least 95% of it lay along calculated moves. That analysis is by our own code. To compare methods, the screened hybrid HSE06 and the GGAs PBEsol and RPBE were each set to relax the defect in that cell, and to move it there along the highest of those modes, up to three (only the highest of a degenerate set), allowing for a small change in their shape. All keep that one lattice. Each method's own would change its values. There is no dispersion term, spin–orbit coupling, temperature or zero-point expansion of the lattice.", "lab_check": "For modes of heavier atoms, r²SCAN passed a check against 45 measured lines in semiconductors, with none in an oxide. It found no mode for one. Its harmonic values of the rest were 2.0% off on average and 9% at worst, and its changes between defects in one host were 8% off, with the right sign in 269 of the 270 that were over 3%. HSE06 was about 2% off, and PBEsol and RPBE 3 to 4% too low. Over both H and heavier atoms, 45 isotope shifts were 4.6% off. Most of the measured lines were read in abstracts, reviews and tables, and no mode in a gap of the host's bands was among them.", "known_error": "In 95 defects in oxides, nitrides and other crystals with wide gaps, a cell of about twice this size changed local modes by 0.5% on average and 2.6% at most, but for one that relaxed otherwise. A 2×2×2 k-mesh changed those of about 120 defects by 0.2% on average and 3% at most. Harder PAW files at 950 eV changed 115 defects' modes by 0.5% on average and 7% at most. Moving every atom changed three defects' by at most 0.2%. A mode near a band's edge can count as local in one cell and not in another, and one can be missed if it's weakly localised, above all in a gap, or if it lies mostly on a displaced neighbour. Under 1,000 cm⁻¹ HSE06's values, which come from its forces, are now and then rough. ", "definitions": "A local mode here lies outside the perfect crystal's phonon bands (over 1% above their top, or in a gap and 2.5% clear of them), and has at least 30% of its kinetic energy on the light atoms and their neighbours. The defect's other atoms may have modes of their own, which are given apart, and only where they were calculated and lie over 2% above the bands. The point group is that of the atoms within about 3 Å of the defect, to 0.05 Å. Modes that it makes degenerate are given as one, at their mean, since the cell's shape and its k-points can split them, and can lower the point group too. Wavenumbers are harmonic unless they're called anharmonic, and are for each element's commonest isotope. Whether a mode shows in infrared absorption or Raman scattering isn't calculated. A light atom's force constants and own wavenumbers are with every other atom held, along its three principal axes, and aren't lines of a spectrum. Its quartiles are those of the wavenumbers among which its kinetic energy along that axis is shared once all atoms move. Inside the host's bands these are rough, since they rest mostly on the perfect crystal's force constants, and are no sharp lines. A small v is a vacancy.", "structure_in_r²SCAN": {"shape": "One C lies between the sites, with 2 O at 1.30 to 1.32 Å and 2 Zr at 2.44 to 2.62 Å. One Y lies on a 7-fold site of Zr, with 6 O at 2.13 to 2.30 Å. A 3-fold site of O is empty, 2.17 Å from the C and 2.34 Å from the Y. Those two atoms are 2.95 Å apart.", "point_group": "C1", "atoms_Å": {"C#1": "0.000 0.000 0.000", "O#2": "-0.236 0.761 1.025", "O#3": "-0.571 -1.180 0.186", "Zr#4": "1.467 0.116 -1.951", "Zr#5": "-2.295 -0.162 1.245", "Y#6": "1.020 2.650 0.802"}, "largest_force_left_eV/Å": 0.009}, "electrons_in_r²SCAN": {"net_spin_μB": 0, "least_gap_within_one_spin_at_the_k_point_eV": 3.4, "energies_of_other_net_spins_above_it_unrelaxed_eV": {"2 μB": 2.68}}, "top_of_the_host's_phonon_bands_in_r²SCAN": "806 cm⁻¹, from the force constants of a perfect cell of 144 sites. Those lack the long-range field of the longest longitudinal optical waves, which may lie higher, or in a gap. Without that field a gap among the optical bands can also close, and a mode in it then isn't listed.", "local_modes": [{"r²SCAN_wavenumber_cm⁻¹": 1311, "degeneracy": 1, "lies": "63% above the host's phonon bands", "motion": "It mainly stretches O#2–C#1.", "shares_of_its_kinetic_energy": {"C#1": 0.61, "O#2": 0.33, "O#3": 0.06}, "moves_for_a_longest_of_1": {"C#1": "0.43 -0.14 -0.89", "O#2": "-0.13 0.34 0.52", "O#3": "-0.14 -0.22 0.09"}, "changes_of_bonds_with_those_moves": {"C#1–O#2": 1.51, "C#1–O#3": 0.45, "C#1–Zr#4": -0.98, "C#1–Zr#5": 0.8}, "isotopes_in_r²SCAN": [{"change": "¹³C in place of ¹²C at C#1", "wavenumber_cm⁻¹": 1280, "shift_cm⁻¹": -30.7}, {"change": "¹⁸O in place of ¹⁶O at O#2", "wavenumber_cm⁻¹": 1287, "shift_cm⁻¹": -23.6}], "by_method_cm⁻¹": {"r²SCAN": 1311, "HSE06": 1366, "PBEsol": 1290, "RPBE": 1286}, "methods'_range_as_%_of_their_mean": 6.1}, {"r²SCAN_wavenumber_cm⁻¹": 1174, "degeneracy": 1, "lies": "46% above the host's phonon bands", "motion": "It mainly stretches O#3–C#1.", "shares_of_its_kinetic_energy": {"C#1": 0.66, "O#3": 0.28, "O#2": 0.04}, "moves_for_a_longest_of_1": {"C#1": "0.38 0.92 0.06", "O#2": "-0.01 -0.17 -0.14", "O#3": "-0.25 -0.50 0.07"}, "changes_of_bonds_with_those_moves": {"C#1–O#2": -0.72, "C#1–O#3": 1.54, "C#1–Zr#4": -0.23, "C#1–Zr#5": 0.37}, "isotopes_in_r²SCAN": [{"change": "¹³C in place of ¹²C at C#1", "wavenumber_cm⁻¹": 1144, "shift_cm⁻¹": -30.3}, {"change": "¹⁸O in place of ¹⁶O at O#3", "wavenumber_cm⁻¹": 1156, "shift_cm⁻¹": -18.3}], "by_method_cm⁻¹": {"r²SCAN": 1174, "HSE06": 1238, "PBEsol": 1168, "RPBE": 1147}, "methods'_range_as_%_of_their_mean": 7.7}, {"r²SCAN_wavenumber_cm⁻¹": 859, "degeneracy": 1, "lies": "7% above the host's phonon bands", "shares_of_its_kinetic_energy": {"O#2": 0.45, "O#3": 0.39, "C#1": 0.13}, "moves_for_a_longest_of_1": {"C#1": "-0.37 -0.10 0.48", "O#2": "0.38 0.92 0.11", "O#3": "-0.02 -0.75 -0.56"}, "changes_of_bonds_with_those_moves": {"C#1–O#2": 0.17, "C#1–O#3": 0.27, "C#1–Zr#4": 0.63, "C#1–Zr#5": -0.58}, "isotopes_in_r²SCAN": [{"change": "¹³C in place of ¹²C at C#1", "wavenumber_cm⁻¹": 854, "shift_cm⁻¹": -4.7}], "by_method_cm⁻¹": {"r²SCAN": 859, "HSE06": 869, "PBEsol": 830, "RPBE": 838}, "methods'_range_as_%_of_their_mean": 4.5}], "light_atoms_in_r²SCAN": [{"atom": "C#1", "neighbours_Å": {"O#2": 1.298, "O#3": 1.324, "Zr#4": 2.444, "Zr#5": 2.616}, "principal_axes": [{"axis": "-0.48 0.05 0.88", "force_constant_eV/Å²": 51.1, "own_wavenumber_cm⁻¹": 1076, "quartiles_cm⁻¹": [570, 1310, 1310]}, {"axis": "0.37 0.92 0.15", "force_constant_eV/Å²": 42.3, "own_wavenumber_cm⁻¹": 980, "quartiles_cm⁻¹": [400, 1170, 1170]}, {"axis": "0.80 -0.39 0.46", "force_constant_eV/Å²": 11.3, "own_wavenumber_cm⁻¹": 505, "quartiles_cm⁻¹": [420, 550, 580]}]}], "bonds_by_method_Å": {"mean from C#1 to O#2 and O#3": {"r²SCAN": 1.311, "HSE06": 1.303, "PBEsol": 1.316, "RPBE": 1.321}}, "host_crystal": {"primitive_cell_Å": ["5.1534 0.0000 -0.0098", "0.0000 5.2249 0.0000", "-0.8617 0.0000 5.2606"], "supercell_matrices": {"72 sites": [[-1, 1, 1], [-1, -1, 1], [1, 0, 2]]}}, "run_times": ["r²SCAN relaxation, force constants and local modes, in VASP, in the small cell (72 atoms): 2,722 s on 16 vCPUs (Intel Xeon).", "HSE06 relaxation and displacements, in VASP, in the small cell (72 atoms): 4,480 s on 32 vCPUs (AMD EPYC).", "PBEsol relaxation and displacements, in VASP, in the small cell (72 atoms): 762 s on 16 vCPUs (Intel Xeon).", "RPBE relaxation and displacements, in VASP, in the small cell (72 atoms): 955 s on 16 vCPUs (AMD EPYC).", "r²SCAN single point at another spin, in VASP, in the small cell (72 atoms): 247 s on 16 vCPUs (AMD EPYC)."]}